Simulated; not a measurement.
{"material": "F-43m TmNiSb(100) on P4/nmm AgLaOS(001)", "family": "junctions of semiconductors and insulators", "design": {"substrate": "AgLaOS", "film": "TmNiSb", "fit": 1}, "method": "One abrupt interface between two stoichiometric slabs in vacuum, at 0 K, with the film strained to the substrate. Indices are on the axes of each space group's standard setting. Each crystal was relaxed beforehand in r²SCAN+rVV10 in VASP. The learned potential PET-MAD ranked its faces and endings, and with D3 chose the arrangement, and but for magnetic metals and some other magnets set the film's thinning and inner displacements and each slab's far face, which DFT holds as they are. r²SCAN+rVV10 in our DFT code (PAW, 480 eV, dipole correction) relaxed up to 6 Å on each side of the interface, and the same atoms of each slab alone, for up to three pairs of endings. The values are those of the pair with the highest work of separation less the cost of its two cuts, which is the potential's less what the bare slabs gain in DFT. Band edges are those of the unstrained bulk crystals in HSE06, plus any spin–orbit shift from r²SCAN in VASP, lined up by the atoms' potentials in each slab's middle, and followed to the interface along any field there.", "check_against_measurements": {"summary": "The valence offsets were compared with published measurements on 103 pairs, whatever face was measured, and the conduction offsets on 40, many of them derived from measured gaps. They were 0.91 and 0.93 eV off (root mean square). Half of the valence offsets were within 0.38 eV, but 19 missed by over 1 eV, and the worst by 3.9 eV. Sorted afterwards, those with a face that is said to be made neutral by a partly filled plane, or with a warning of a field, did no better than predicting no change, and those with a gap of over 6 eV were about 1.2 eV off. The work and the dipole are unchecked. About a fifth of the library was added after this comparison: most of its magnets, ordered alloys and semimetals, every crystal of over 24 atoms, and those with Pr, Nd or a noble gas.", "properties": {"valence offset": {"bar": "missed, with a mean error in a change of 0.92 eV, against a bar of 0.35 and 1.76 for predicting no change", "least_change_taken_as_resolved": "0.95 eV"}, "conduction offset": {"bar": "missed, with a mean error in a change of 0.70 eV, against a bar of 0.35 and 1.42 for predicting no change", "least_change_taken_as_resolved": "0.95 eV"}}}, "known_limit": "Where our DFT code holds a lanthanide's 4f shell in the core, it uses pslibrary's PAW files with an added f projector. That projector was set by agreement with VASP, so a repeat in VASP isn't wholly independent.", "warnings": ["The 4f electrons of Tm are held in the core, as for a trivalent atom, by pslibrary's PAW files with an added f projector that was set by agreement with VASP.", "Nothing tests how far the two crystals would react in time, or whether this interface could be grown. Other faces, endings or oxygen contents can give very different values."], "caution": "Some of these results are doubtful; see the notes after them.", "substrate": {"formula": "AgLaOS", "space_group": "P4/nmm", "lattice_lengths_A": [4.052, 4.052, 9.009], "face": "(001)", "cells_in_the_ending": 1, "outer_planes_before_relaxing": "Ag, S at 1.7 Å (the cut goes through a plane of Ag₂, and leaves it partly filled, with Ag)", "on_the_relaxed_bare_face": "each element's outermost atom lies at a depth of 0.0 Å for Ag, 0.2 Å for S, 2.7 Å for La and 3.9 Å for O", "hse06_gap_eV": 2.39, "r2scan_rvv10_gap_without_spin_orbit_coupling_eV": 1.77, "spin_orbit_coupling_included": true, "bare_ionisation_energy_eV": 5.63, "bare_electron_affinity_eV": 3.23}, "film": {"formula": "TmNiSb", "space_group": "F-43m", "lattice_lengths_A": [6.233, 6.233, 6.233], "face": "(100)", "cells_in_the_ending": 2, "outer_planes_before_relaxing": "Ni, Tm₂Sb₂ at 1.6 Å", "on_the_relaxed_bare_face": "each element's outermost atom lies at a depth of 0.0 Å for Ni, 0.9 Å for Sb and 1.0 Å for Tm", "note": "The lattice lengths are the unstrained crystal's, and the bare levels the strained film's.", "hse06_gap_eV": 0.38, "r2scan_rvv10_gap_without_spin_orbit_coupling_eV": 0.36, "spin_orbit_coupling_included": true, "bare_ionisation_energy_eV": 3.98, "bare_electron_affinity_eV": 3.6}, "fit": "4 cells of TmNiSb(100) on 5 of AgLaOS(001), with [011] along [120], in 82.1 Å² and 176 atoms; the film is strained by +2.8% and +2.8% in the plane and −1.1% along its normal", "values": {"valence_offset_eV": 1.55, "conduction_offset_eV": -0.46, "work_of_separation_J_per_m2": 1.78, "shortest_distance_across_A": 2.22, "interface_dipole_eV": -0.09, "alignment": "straddling (type I), with the lower conduction edge in TmNiSb and the higher valence edge in TmNiSb"}, "standard_errors": {}, "definitions": {"valence_offset_eV": "The film's valence edge less the substrate's.", "conduction_offset_eV": "The film's conduction edge less the substrate's.", "work_of_separation_J_per_m2": "The energy to part the interface into two relaxed slabs, with the film still strained.", "shortest_distance_across_A": "The shortest distance between an atom of the substrate and one of the film.", "interface_dipole_eV": "How far joining raises the film's levels against the substrate's, from where a common vacuum level puts them."}, "search": ["the learned potential PET-MAD, with D3's dispersion, relaxed 32 placings, and has a work of separation of 1.79 J/m² for this one", "AgLaOS ends, before relaxing and in one cell of its face, in Ag, S at 1.7 Å (the cut goes through a plane of Ag₂, and leaves it partly filled, with Ag)", "TmNiSb(100) is made neutral by a partly filled outer plane, and ends, before relaxing and in 2 cells of its face, in Ni, Tm₂Sb₂ at 1.6 Å", "the potential has no spin, and was given Y in place of Tm"], "other_endings": [], "bonding": "shortest distance across 2.22 Å (Ni–S, the film's atom first); contacts within 1.17 times their covalent radii and 0.7 Å of both atoms' shortest: Ni–S 3.7 per nm² at 2.22–2.52 Å, Sb–Ag 7.3 per nm² at 2.64–3.15 Å, Tm–S 1.2 per nm² at 2.76 Å, Ni–Ag 2.4 per nm² at 2.76–2.89 Å, Tm–Ag 11.0 per nm² at 2.92–3.29 Å", "structure": {"cell_A": [[4.052, 8.104, 0.0], [-8.104, 4.052, 0.0], [0.0, 0.0, 56.0]], "symbols": "Ag S La O O La S Ag Ag S La O O La S Ag Ag S La O O La S Ag Ag S La O O La S Ag Ag S La O O La S Ag Ag S La O O La S Ag Ag S La O O La S Ag Ag S La O O La S Ag Ag S La O O La S Ag Ag S La O O La S Ag Ni Tm Sb Tm Sb Ni Ni Tm Sb Tm Sb Ni Ni Tm Sb Tm Sb Ni Ni Tm Sb Tm Sb Ni Ni Tm Sb Tm Sb Ni Ni Tm Sb Tm Sb Ni Ni Tm Sb Tm Sb Ni Ni Tm Sb Tm Sb Ni Ni Tm Sb Tm Sb Ni Ni Tm Sb Tm Sb Ni Ni Tm Sb Tm Sb Ni Ni Tm Sb Tm Sb Ni Ni Tm Sb Tm Sb Ni Ni Tm Sb Tm Sb Ni Ni Tm Sb Tm Sb Ni Ni Tm Sb Tm Sb Ni", "substrate_atoms": 80, "positions_from_the_learned_potential_A": [[-4.05, 4.05, 6.87], [-4.06, 6.07, 8.07], [-2.03, 4.05, 9.72], [-4.05, 4.05, 10.91], [-2.03, 6.08, 10.94], [-4.05, 6.08, 12.17], [-2.03, 4.05, 13.7], [-4.05, 4.05, 15.44], [-2.03, 6.08, 15.44], [-4.05, 6.08, 17.18], [-2.03, 4.05, 18.71], [-4.06, 4.05, 19.98], [-2.03, 6.09, 19.91], [-4.03, 6.09, 21.19], [-2.1, 4.13, 22.63], [-0.14, 4.78, 24.09], [-4.05, 8.1, 6.87], [-4.06, 10.12, 8.07], [-2.03, 8.1, 9.72], [-4.05, 8.1, 10.91], [-2.03, 10.13, 10.94], [-4.05, 10.13, 12.17], [-2.03, 8.1, 13.7], [-4.05, 8.1, 15.44], [-2.03, 10.13, 15.44], [-4.05, 10.13, 17.18], [-2.03, 8.1, 18.71], [-4.06, 8.11, 19.99], [-2.02, 10.14, 19.99], [-4.05, 10.17, 21.13], [-1.89, 7.86, 22.78], [-2.51, 9.93, 24.01], [-4.05, 12.15, 6.87], [-0.01, 2.02, 8.07], [-6.08, 4.05, 9.72], [4.05, 8.1, 10.91], [-6.08, 6.08, 10.94], [-0.0, 2.03, 12.17], [-6.08, 4.05, 13.7], [0.0, 0.0, 15.44], [-6.08, 6.08, 15.44], [-0.0, 2.03, 17.18], [-6.08, 4.05, 18.71], [-8.08, 4.06, 19.91], [-6.07, 6.08, 20.0], [0.0, 2.01, 21.18], [-6.55, 4.12, 23.12], [-4.08, 3.94, 24.08], [0.0, 4.05, 6.87], [-0.01, 6.07, 8.07], [2.02, 4.05, 9.72], [-0.0, 4.05, 10.91], [2.03, 6.08, 10.94], [-0.0, 6.08, 12.17], [2.03, 4.05, 13.7], [-0.0, 4.05, 15.44], [2.03, 6.08, 15.44], [-0.0, 6.08, 17.18], [2.03, 4.05, 18.71], [0.01, 4.05, 19.97], [2.03, 6.06, 19.95], [-0.02, 6.12, 21.15], [-6.07, 7.63, 23.35], [2.43, 6.09, 24.08], [0.0, 8.1, 6.87], [-0.01, 10.12, 8.07], [2.02, 8.1, 9.72], [-0.0, 8.1, 10.91], [-2.03, 2.03, 10.94], [-4.05, 2.03, 12.17], [2.03, 8.1, 13.7], [-0.0, 8.1, 15.44], [-2.03, 2.03, 15.44], [-4.05, 2.03, 17.18], [2.03, 8.1, 18.71], [-0.01, 8.11, 19.9], [-2.03, 2.02, 19.93], [0.03, 10.08, 21.17], [2.03, 8.06, 22.57], [-1.75, 1.9, 24.03], [-2.93, 3.72, 49.13], [1.03, 6.8, 48.02], [-1.93, 5.73, 48.08], [-2.85, 8.74, 48.02], [-5.97, 7.78, 48.08], [-3.95, 6.76, 46.46], [0.11, 4.73, 46.46], [0.11, 9.8, 44.91], [-2.92, 8.77, 44.91], [-1.92, 5.73, 44.91], [1.11, 6.76, 44.91], [-2.93, 3.72, 43.34], [-0.9, 7.77, 43.34], [-4.95, 4.73, 41.8], [-1.91, 5.74, 41.8], [-2.93, 8.78, 41.8], [-5.97, 7.77, 41.8], [-3.94, 6.75, 40.26], [0.11, 4.73, 40.26], [-5.97, 7.77, 38.72], [-2.93, 8.78, 38.72], [-1.91, 5.74, 38.72], [1.12, 6.75, 38.72], [-2.93, 3.72, 37.17], [-0.9, 7.77, 37.17], [1.12, 6.75, 35.63], [-1.91, 5.74, 35.63], [-2.93, 8.78, 35.63], [0.11, 9.79, 35.63], [-3.94, 6.75, 34.09], [0.11, 4.73, 34.09], [-5.97, 7.77, 32.55], [-2.93, 8.78, 32.55], [-1.91, 5.74, 32.55], [-4.95, 4.73, 32.55], [-2.93, 3.72, 31.01], [-0.9, 7.77, 31.01], [-4.96, 4.73, 29.48], [-1.91, 5.73, 29.4], [-2.93, 8.78, 29.48], [0.12, 9.8, 29.43], [-3.95, 6.75, 27.88], [0.11, 4.76, 27.84], [0.14, 9.84, 26.32], [-2.83, 8.75, 26.43], [-2.07, 5.62, 26.21], [0.95, 6.79, 26.32], [-0.94, 7.55, 24.75], [-4.96, 9.8, 49.13], [-5.04, 4.77, 48.02], [-3.95, 11.81, 48.08], [-0.83, 2.66, 48.02], [0.11, 9.8, 48.08], [2.13, 8.78, 46.46], [-1.92, 10.81, 46.46], [-5.97, 7.77, 44.91], [-0.9, 2.7, 44.91], [-3.95, 11.81, 44.91], [-4.96, 4.73, 44.91], [-4.95, 9.79, 43.34], [-6.98, 5.74, 43.34], [1.12, 6.75, 41.8], [-3.94, 11.82, 41.8], [-0.9, 2.7, 41.8], [0.11, 9.79, 41.8], [2.14, 8.78, 40.26], [-1.91, 10.81, 40.26], [0.11, 9.79, 38.72], [-0.9, 2.7, 38.72], [-3.94, 11.82, 38.72], [-4.95, 4.73, 38.72], [-4.95, 9.79, 37.17], [-6.98, 5.74, 37.17], [-4.95, 4.73, 35.63], [-3.94, 11.82, 35.63], [-0.9, 2.7, 35.63], [-5.97, 7.77, 35.63], [2.14, 8.78, 34.09], [-1.91, 10.81, 34.09], [0.11, 9.79, 32.55], [-0.9, 2.7, 32.55], [-3.94, 11.82, 32.55], [1.12, 6.75, 32.55], [-4.95, 9.79, 31.01], [-6.98, 5.74, 31.01], [1.12, 6.75, 29.44], [-3.95, 11.81, 29.39], [-0.89, 2.7, 29.46], [-5.97, 7.78, 29.39], [2.15, 8.77, 27.86], [-1.94, 10.83, 27.89], [-5.86, 7.89, 26.14], [-0.74, 2.65, 26.39], [-3.98, 11.78, 26.11], [-5.1, 4.81, 26.42], [-6.92, 5.78, 24.67]], "relaxed_positions_A": [[-4.05, 4.05, 6.87], [-4.06, 6.07, 8.07], [-2.03, 4.05, 9.72], [-4.05, 4.05, 10.91], [-2.03, 6.08, 10.94], [-4.05, 6.08, 12.17], [-2.03, 4.05, 13.7], [-4.05, 4.05, 15.44], [-2.03, 6.08, 15.44], [-4.05, 6.08, 17.18], [-2.03, 4.05, 18.71], [-4.07, 4.05, 19.98], [-2.04, 6.09, 19.9], [-4.03, 6.09, 21.2], [-2.09, 4.07, 22.6], [-0.23, 4.84, 24.17], [-4.05, 8.1, 6.87], [-4.06, 10.12, 8.07], [-2.03, 8.1, 9.72], [-4.05, 8.1, 10.91], [-2.03, 10.13, 10.94], [-4.05, 10.13, 12.17], [-2.03, 8.1, 13.7], [-4.05, 8.1, 15.44], [-2.03, 10.13, 15.44], [-4.05, 10.13, 17.18], [-2.03, 8.1, 18.71], [-4.06, 8.1, 20.0], [-2.02, 10.14, 19.99], [-4.05, 10.17, 21.15], [-1.88, 7.84, 22.79], [-2.16, 9.99, 24.01], [-4.05, 12.15, 6.87], [-0.01, 2.02, 8.07], [-6.08, 4.05, 9.72], [4.05, 8.1, 10.91], [-6.08, 6.08, 10.94], [0.0, 2.03, 12.17], [-6.08, 4.05, 13.7], [0.0, 0.0, 15.44], [-6.08, 6.08, 15.44], [0.0, 2.03, 17.18], [-6.08, 4.05, 18.71], [-8.08, 4.05, 19.91], [-6.07, 6.08, 20.0], [0.0, 2.01, 21.2], [-6.58, 4.13, 23.22], [-3.95, 3.96, 24.18], [0.0, 4.05, 6.87], [-0.01, 6.07, 8.07], [2.02, 4.05, 9.72], [-0.0, 4.05, 10.91], [2.03, 6.08, 10.94], [0.0, 6.08, 12.17], [2.03, 4.05, 13.7], [0.0, 4.05, 15.44], [2.03, 6.08, 15.44], [0.0, 6.08, 17.18], [2.03, 4.05, 18.71], [0.01, 4.05, 19.96], [2.03, 6.06, 19.95], [-0.03, 6.11, 21.15], [-6.11, 7.67, 23.39], [2.35, 6.1, 24.1], [0.0, 8.1, 6.87], [-0.01, 10.12, 8.07], [2.02, 8.1, 9.72], [-0.0, 8.1, 10.91], [-2.03, 2.03, 10.94], [-4.05, 2.03, 12.17], [2.03, 8.1, 13.7], [0.0, 8.1, 15.44], [-2.03, 2.03, 15.44], [-4.05, 2.03, 17.18], [2.03, 8.1, 18.71], [-0.01, 8.1, 19.88], [-2.03, 2.01, 19.92], [0.04, 10.08, 21.17], [2.02, 8.02, 22.53], [-1.69, 1.76, 24.08], [-2.95, 3.74, 49.03], [1.01, 6.82, 47.92], [-1.95, 5.76, 47.98], [-2.88, 8.76, 47.92], [-6.0, 7.8, 47.98], [-3.97, 6.78, 46.36], [0.08, 4.75, 46.36], [0.09, 9.82, 44.81], [-2.95, 8.8, 44.81], [-1.95, 5.76, 44.81], [1.09, 6.78, 44.81], [-2.95, 3.74, 43.24], [-0.93, 7.79, 43.24], [-4.98, 4.75, 41.7], [-1.94, 5.76, 41.7], [-2.95, 8.8, 41.7], [-5.99, 7.79, 41.7], [-3.97, 6.78, 40.16], [0.09, 4.75, 40.16], [-5.99, 7.79, 38.62], [-2.95, 8.8, 38.62], [-1.94, 5.76, 38.62], [1.1, 6.78, 38.62], [-2.95, 3.74, 37.07], [-0.93, 7.79, 37.07], [1.1, 6.78, 35.53], [-1.94, 5.76, 35.53], [-2.95, 8.8, 35.53], [0.09, 9.82, 35.53], [-3.97, 6.78, 33.99], [0.09, 4.75, 33.99], [-5.99, 7.79, 32.45], [-2.95, 8.8, 32.45], [-1.94, 5.76, 32.45], [-4.98, 4.75, 32.45], [-2.95, 3.74, 30.91], [-0.93, 7.79, 30.91], [-4.98, 4.74, 29.42], [-1.94, 5.76, 29.36], [-2.95, 8.81, 29.41], [0.09, 9.82, 29.37], [-3.99, 6.76, 27.87], [0.08, 4.78, 27.83], [0.08, 9.84, 26.31], [-2.9, 8.77, 26.39], [-2.1, 5.67, 26.24], [0.94, 6.83, 26.33], [-1.01, 7.61, 24.82], [-4.98, 9.82, 49.03], [-5.07, 4.79, 47.92], [-3.98, 11.83, 47.98], [-0.85, 2.68, 47.92], [0.08, 9.82, 47.98], [2.11, 8.8, 46.36], [-1.94, 10.83, 46.36], [-5.99, 7.8, 44.81], [-0.92, 2.72, 44.81], [-3.97, 11.83, 44.81], [-4.99, 4.75, 44.81], [-4.98, 9.82, 43.24], [-7.0, 5.76, 43.24], [1.1, 6.78, 41.7], [-3.97, 11.84, 41.7], [-0.93, 2.72, 41.7], [0.09, 9.82, 41.7], [2.11, 8.8, 40.16], [-1.94, 10.83, 40.16], [0.09, 9.82, 38.62], [-0.93, 2.72, 38.62], [-3.97, 11.84, 38.62], [-4.98, 4.75, 38.62], [-4.98, 9.82, 37.07], [-7.0, 5.76, 37.07], [-4.98, 4.75, 35.53], [-3.97, 11.84, 35.53], [-0.93, 2.72, 35.53], [-5.99, 7.79, 35.53], [2.11, 8.8, 33.99], [-1.94, 10.83, 33.99], [0.09, 9.82, 32.45], [-0.93, 2.72, 32.45], [-3.97, 11.84, 32.45], [1.1, 6.78, 32.45], [-4.98, 9.82, 30.91], [-7.0, 5.76, 30.91], [1.1, 6.77, 29.39], [-3.98, 11.83, 29.32], [-0.92, 2.71, 29.4], [-6.0, 7.8, 29.33], [2.1, 8.78, 27.84], [-1.94, 10.85, 27.85], [-5.92, 7.91, 26.13], [-0.81, 2.69, 26.39], [-3.99, 11.78, 26.08], [-5.15, 4.86, 26.41], [-7.0, 5.78, 24.79]], "largest_force_eV_per_A": 0.079}, "notes_on_the_results": {"warnings": ["AgLaOS's bare levels, and so the dipole, are those of its partly filled plane, and may be far from a real surface's. So may the line-up, where the crystals hardly bond.", "In the slab of TmNiSb, the elements' potentials have shifted from the bulk's by amounts that differ by 0.43 eV, and their mean places its edges.", "TmNiSb's bare levels, and so the dipole, are those of its partly filled plane, and may be far from a real surface's. So may the line-up, where the crystals hardly bond.", "The joined cell has next to no gap in r²SCAN, so the offsets depend on how the states there are filled.", "The joined cell has rearranged, moving an atom of Ag in AgLaOS by 3.0 Å, and another search could end elsewhere.", "Alone, the slab of AgLaOS has rearranged, moving an atom of Ag by 3.0 Å, much as in the joined cell. Its bare levels are that slab's, and the work is measured against it."]}, "run_times": ["structure search with the learned potential PET-MAD and D3 (176 atoms): 311 s on 16 vCPUs (AMD EPYC).", "r²SCAN+rVV10 potentials and edges of a bulk crystal in our DFT code, 2 runs (3 to 8 atoms): 7 to 13 s each on 16 vCPUs (AMD EPYC, Intel Xeon).", "HSE06 band edges of a bulk crystal in our DFT code (8 atoms): 17 s on 16 vCPUs (Intel Xeon).", "HSE06 band edges of a bulk crystal in our DFT code (3 atoms): 15 s on 16 vCPUs (AMD EPYC).", "r²SCAN+rVV10 relaxation of a slab in our DFT code, 3 runs (80 to 176 atoms): 83 to 1,206 s each on 16 vCPUs (Intel Xeon).", "r²SCAN+rVV10 single point of a slab in our DFT code (176 atoms): 623 s on 60 vCPUs (Intel Xeon).", "r²SCAN+rVV10 single point of a slab in our DFT code, 2 runs (80 to 96 atoms): 177 to 279 s each on 16 vCPUs (Intel Xeon)."]}